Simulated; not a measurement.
{"formula": "RaSnO3", "space_group": "Pm-3m", "property": "band gap", "method": {"name": "HSE06, without phonons or spin–orbit coupling, but for the values that name the coupling", "program": "dft", "known_error": "In our tests on 31 oxides and halides of Zn, Cd, Ga, In, Ge, Sn or Sb, HSE06's gap was nearly always narrower than the measured one, by 0.55 eV on average."}, "notes": ["The change that spin–orbit coupling makes to the gap is from HSE06 made self-consistent with it.", "The remaining notes are on the crystal's structure and ground state.", "Nearly all the compounds of Ra from which the hull is built are copies of like elements' compounds, so a missing competing phase is likelier than usual."], "values": {"band_gap_eV": 2.04, "gap_type": "indirect", "valence_top_at": "R", "conduction_bottom_at": "Γ", "least_direct_gap_eV": 2.23, "least_direct_gap_at": "Γ", "band_gap_with_spin_orbit_eV": 2.01, "gap_type_with_spin_orbit": "direct, or nearly so", "least_direct_gap_with_spin_orbit_eV": 2.01}, "structure": {"cell": {"a": 4.181}, "sites": [["Ra", "1a", 0, 0, 0], ["Sn", "1b", 0.5, 0.5, 0.5], ["O", "3c", 0, 0.5, 0.5]], "relaxed_in": "r²SCAN", "starting_structure": "a guess, made by putting other elements into another crystal's structure, with its cell estimated from like compounds, by learned potentials and a fit to DFT's volumes"}, "ground_state": {"method": "r²SCAN", "program": "dft", "energy_above_hull_meV_per_atom": 0, "band_gap_eV": 1.11, "band_gap_with_spin_orbit_eV": 1.11, "magnetic_order": "none"}, "run_times": {"this_property": ["HSE06 single point, 2 runs (5 atoms): 6 s (54 k-points) and 7 s (256 k-points) on 16 vCPUs (Intel Xeon).", "HSE06+SOC single point (5 atoms, 54 k-points): 83 s on 16 vCPUs (Intel Xeon).", "Together these used 26 vCPU-minutes."]}}